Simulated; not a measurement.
{"formula": "LaCrSi2", "space_group": "Cmcm", "property": "magnetic ground state among collinear orders", "method": {"name": "r²SCAN", "program": "dft", "known_error": "On metals of V to Ni other than oxides and halides in our tests, it told rightly whether a magnet has a net moment or is an antiferromagnet in 82 of 96, made strong magnets' net moments 14% too large on average, and gave moments to 13 of 22 that have no magnetic order. Its competing phases and elements may have used any of our builds. Put on one zero, their energies agreed within 0.13 meV per atom in nine of ten, but about one magnetic run in fifty ended in another state."}, "notes": ["The moments are spins alone, and a site's is that within a sphere whose radius is about 0.4 of its atom's shortest bond.", "Plain r²SCAN's moments in the antiferromagnetic metals that we tested were about right where the measured ones are large, but 1 to 2 μB too high where those are about 2 μB or less. Plain r²SCAN also gives moments, small or large, to many metals that have no magnetic order."], "caution": "Some of these results are doubtful; see the notes after them.", "values": {"magnetic_order": "antiferromagnetic", "kind_of_order_is_decided_in_this_method": true, "net_moment_μB_per_formula_unit": 0.0, "site_moments_μB": {"Cr": [3.17, -3.17]}, "list_of_orders": [{"order": "the ground state's order (spins opposed in all of the Cr–Cr pairs at 2.97 Å, none at 4.28 Å and none at 9.14 Å)", "energy_meV_per_magnetic_atom": -194}, {"order": "spins opposed in all of the Cr–Cr pairs at 2.97 Å, none at 4.28 Å and all at 9.14 Å", "energy_meV_per_magnetic_atom": -192}, {"order": "spins opposed in half of the Cr–Cr pairs at 2.97 Å, none at 4.28 Å and half at 9.14 Å", "energy_meV_per_magnetic_atom": -42}, {"order": "spins opposed in half of the Cr–Cr pairs at 2.97 Å, all at 4.28 Å and none at 9.14 Å", "energy_meV_per_magnetic_atom": -19.7}, {"order": "parallel spins", "energy_meV_per_magnetic_atom": 0}]}, "structure": {"cell": {"a": 4.288, "b": 17.66, "c": 4.175}, "sites": [["La", "4c", 0, 0.1001, 0.25], ["Cr", "4c", 0, 0.7506, 0.25], ["Si", "4c", 0, 0.3294, 0.25], ["Si", "4c", 0, 0.4664, 0.25]], "relaxed_in": "r²SCAN", "starting_structure": "a guess, made by putting other elements into another crystal's structure, and relaxing or resizing it with learned potentials"}, "ground_state": {"method": "r²SCAN", "program": "dft", "energy_above_hull_meV_per_atom": 0}, "notes_on_the_results": {"notes": ["By their coarse meshes of k-points, the list's energies can be several meV off.", "Spins are opposed in all of the Cr–Cr pairs at 2.99 Å and in none at 4.18 Å. The spins form alternating (100) layers, 2.1 Å apart.", "This is the lowest state found from nine collinear starts. The list's distances and energies, per Cr, are from rougher runs with fewer k-points, on the structure relaxed from parallel spins. With the two compared states relaxed and with the full k-points, this state lies 228 meV per Cr below parallel spins. The list leaves out further states, from −18.7 up."]}}